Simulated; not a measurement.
{"film": "amorphous In–Zn oxide (In:Zn = 5:1)", "defect": "an oxygen vacancy", "series": "Oxygen vacancies in amorphous In–Zn oxide (In:Zn = 5:1), from site to site", "method": "Plane-wave PAW DFT in our DFT code, at the one k-point (¼, ¼, ¼) and at the film's own fixed lattice. r²SCAN found the structures, with the middle of a smooth cutoff at 330 eV in the searches and then at 540 eV. HSE06, DD-PBE0 and HISS are single points at those structures, at 510 eV. DD-PBE0 has 1/ε∞ = 0.244 of exact exchange, by the film's calculated ε∞, and HISS is a double range-separated hybrid. An even number of electrons was relaxed without spin, and then tested for a lower magnetic state in r²SCAN, but in the hybrids only at saddles with a narrow gap. \"HSE06, relaxed\" is no single point, but has each structure converged again in HSE06. At each charge DFT relaxed starting structures about the site, and for a full shell that stayed there a learned potential proposed more. The lowest form at the site was taken, which needn't be the lowest in the cell. Where hops were searched, it then settled, step by step, into any lower minimum that it reaches with its electrons kept, either over less than 0.2 eV or, if that minimum is no hop away, by a way no higher than its lowest hop. Values are for the settled form unless they say otherwise. A vacancy lies at that O site of the perfect film which is left over when all O are matched to those by the least movement, so it can move while trapped electrons stay on some of the same metals. An ionised one often settles at another site, and its main level then includes that move. Annealing, which wasn't done, would let an ionised one find lower sites and the glass close up further about it, and so raise its levels. A hop moves an O or H by over 1.5 Å to another site, or changes what an H is bonded to. It keeps any trapped electrons at every minimum and saddle on its way, and in r²SCAN has a barrier back of at least 0.15 eV. Its barrier is r²SCAN's highest saddle over the start, with no zero-point energy or correction for images. Where it has several, those within 0.1 eV of that one were tested too, and some lower ones, as where its prefactor is large. Its rate adds the waiting time over any of them that lengthens the wait by a quarter or more in some method. An untested one may still be the slowest. A rate is along that one way, and counts no time in any minimum but the start. A hop's end may fall further. A single hop may be undone, so these aren't the activation energies of diffusion. Climbing-image nudged elastic bands (NEBs) ran towards the likeliest neighbouring minima. A saddle was sought at each hump, and any that converged was relaxed down both sides, until saddles, or NEBs with no hump, joined the two ends, or a few rounds had run. The lowest hops found are given, with each sort of end in turn. Rates are from harmonic transition-state theory with quantum modes and no thermal expansion, times Skodje and Truhlar's tunnelling factor for a parabolic barrier. A prefactor is one saddle's rate divided by exp(−barrier/kT), so it includes the zero-point energy, which the barrier leaves out. Every method's rate has r²SCAN's prefactor, in which any other mode within 15 cm⁻¹ of zero counts as 15. The modes are the whole cell's, at the lower cutoff. Structures and charges are r²SCAN's. In, Ga and Zn count as bonded to O within 2.65, 2.35 and 2.5 Å, and to H within 2.45, 2.2 and 2.25. A bond to O is broken or made if it passes that by 0.15 Å on both sides. Coordinates are in Å from the O, the vacant site, the H or the middle of two H.", "film's_making": "The film is modelled by 7 cubic, periodic and stoichiometric cells of 174 atoms, with no surface and no hydrogen of their own. A learned potential cooled each from a melt, at 30 K/ps from 1,900 to 700 K, at no pressure. Most compositions were cooled more slowly, but those like this one then tend to crystallise. 1 more of this film's cells was dropped for beginning to crystallise. r²SCAN relaxed the cells to zero pressure, though a cube keeps a shear stress of about 1 GPa, and aged them: it put a vacancy (neutral, and +2) or a proton at each O, or a hydride beside each metal atom, relaxed, undid that and relaxed again, and kept any form that was over 0.04 eV lower with no O–O or metal–metal bond. A wider search can still find lower ones. A sputtered or ALD film isn't made so, and its structure may differ.", "known_errors": "At 34 sites r²SCAN's search was repeated with twice the effort and another seed. Of their 50 lowest barriers, 37 stayed within 0.05 eV. The rest moved by a median of 24%, and three several-fold, mostly as the defect began in another form. At the full cutoff and with opposite finite differences, 12 hops' r²SCAN prefactors moved by 0.08 of a decade (root mean square; 20%), but the harmonic approximation itself wasn't tested. Converged again in cells eight times as large, in r²SCAN at the lower cutoff, 61 barriers moved by 0.10 eV (root mean square; 12% of their mean), and most where the defect rearranges the film widely. Nine more had saddles whose filled level lay over r²SCAN's conduction edge or within 0.3 eV of it, and at least four of those ionised. Even with their electrons kept at the defect, the nine fell by 25% on average (17% in HSE06 at those structures), and two by over 75%. At the same structures, 31 r²SCAN barriers differed in VASP by 0.05 eV (root mean square; 6%). Against the RPA at the same structures, 36 barriers of defects with H were on average 12% lower in r²SCAN, and 7 to 8% in HSE06 and DD-PBE0, while HISS's scattered by 12%. For 24 of bare vacancies, the root mean square difference was 5% in HSE06 and DD-PBE0, 10% in r²SCAN and 14% in HISS. ", "lab_check": "We found no measured barrier or rate that is known to be this defect's, so these values are unchecked. Models of films' anneals and transistors' drift that were built on like calculations have missed their tests against measurements.", "cell": {"atoms": "In60 Zn12 O102", "side_Å": 13.3, "film's_density_g/cm³": 6.63}, "site": "cell 1, site 108 (In4), an O that was chosen at random, apart from its cell's others, but its defect then led to a lower form of the cell, in which it needn't be a typical one", "charges": [{"charge": "+2", "start": {"vacant_O_site_in_the_perfect_film,_which_isn't_the_chosen_one": {"its_metals_(and_how_many_O_each_has)": "In at 2.01 Å (5 O), In at 2.07 Å (6 O), In at 2.09 Å (4 O)", "Bader_charge_e": -1.27, "electron's_potential_energy_over_the_mean_at_O_eV": -0.23}}, "search": "19 relaxations at neighbouring places, 29 NEBs and 39 saddles", "hops": [{"hop": "the vacancy moves", "saddles_on_the_way": 1, "film's_change": {"furthest_move": "O by 2.33 Å", "move_over_0.5_Å": "11 O and 6 In", "bonds_broken": "8 In–O", "bonds_made": "12 In–O and 1 Zn–O"}, "saddle": {"its_unstable_mode_moves_most": "O", "moving_O's_metals": "In at 2.04 Å (5 O), In at 2.15 Å (5 O)", "atoms_within_3.5_Å_of_the_moving_O_xyz": "O 0.00 0.00 0.00; In 1.75 -0.89 0.54; In -1.17 1.55 -0.91; In -0.25 -1.33 -2.45; O -2.03 -0.09 -1.96; O 0.79 2.61 -0.89; In 0.96 2.33 1.39; O 2.49 0.80 1.64; O 0.91 -1.50 2.58; In -1.17 -1.60 2.60; O -1.25 -2.73 -1.31; O 0.16 0.59 -3.36; O -2.67 -1.81 1.15", "imaginary_wavenumber_cm⁻¹": 172}, "end": {"metals_about_the_emptied_site": "In4"}, "end_over_the_start_eV": {"r²SCAN": -1.6, "HSE06": -1.57, "DD-PBE0": -1.57, "HISS": -1.49, "HSE06, relaxed": -1.6}, "barrier_eV": {"r²SCAN": 0.32, "HSE06": 0.38, "DD-PBE0": 0.38, "HISS": 0.47, "HSE06, relaxed": 0.37}, "barrier's_range_across_methods": {"eV": 0.15, "percent_of_their_mean": 38}, "repeats": [{"method": "Exact exchange with RPA correlation in our DFT code, on r²SCAN's orbitals, with a screening cutoff of 200 eV and at the same k-point and structures. The program warns of so coarse a mesh, but in one InGaZnO₄ cell a 2×2×2 one moved a level and two barriers by under 0.01 eV (about 1% of a barrier).", "barrier_eV": 0.37}], "zero-point_change_eV": -0.02, "rates": {"100 °C": {"prefactor_THz": 20.0, "log10_of_the_rate_per_second": {"r²SCAN": 9.0, "HSE06": 8.1, "DD-PBE0": 8.1, "HISS": 7.0, "HSE06, relaxed": 8.3}, "range_in_decades": 2.0}, "250 °C": {"prefactor_THz": 19.0, "log10_of_the_rate_per_second": {"r²SCAN": 10.2, "HSE06": 9.6, "DD-PBE0": 9.6, "HISS": 8.8, "HSE06, relaxed": 9.7}, "range_in_decades": 1.4}, "400 °C": {"prefactor_THz": 18.0, "log10_of_the_rate_per_second": {"r²SCAN": 10.9, "HSE06": 10.4, "DD-PBE0": 10.4, "HISS": 9.8, "HSE06, relaxed": 10.5}, "range_in_decades": 1.1}}}, {"hop": "the vacancy moves", "saddles_on_the_way": 1, "film's_change": {"furthest_move": "O by 2.04 Å", "move_over_0.5_Å": "2 O and 1 In", "bonds_broken": "1 In–O", "bonds_made": "1 In–O"}, "saddle": {"its_unstable_mode_moves_most": "O", "moving_O's_metals": "In at 1.96 Å (5 O), In at 1.99 Å (6 O)", "atoms_within_3.5_Å_of_the_moving_O_xyz": "O 0.00 0.00 0.00; In 0.88 -0.51 1.67; In -1.27 -0.86 -1.27; O -1.04 1.18 -2.31; O -0.57 2.92 0.37; O 2.90 -0.27 0.96; O -3.05 0.44 -0.67; O 1.31 1.32 2.70; O -0.19 -2.38 -2.38; O -2.47 -2.29 -0.25; In 0.20 2.96 -1.68; In -2.57 2.31 0.06", "imaginary_wavenumber_cm⁻¹": 93}, "end": {"metals_about_the_emptied_site": "In4"}, "end_over_the_start_eV": {"r²SCAN": 0.24, "HSE06": 0.26, "DD-PBE0": 0.25, "HISS": 0.24, "HSE06, relaxed": 0.24}, "barrier_eV": {"r²SCAN": 0.46, "HSE06": 0.4, "DD-PBE0": 0.4, "HISS": 0.31, "HSE06, relaxed": 0.4}, "barrier's_range_across_methods": {"eV": 0.16, "percent_of_their_mean": 39}, "zero-point_change_eV": 0.02, "rates": {"100 °C": {"prefactor_THz": 3.3, "log10_of_the_rate_per_second": {"r²SCAN": 6.3, "HSE06": 7.1, "DD-PBE0": 7.1, "HISS": 8.4, "HSE06, relaxed": 7.2}, "range_in_decades": 2.1}, "250 °C": {"prefactor_THz": 3.7, "log10_of_the_rate_per_second": {"r²SCAN": 8.1, "HSE06": 8.7, "DD-PBE0": 8.7, "HISS": 9.6, "HSE06, relaxed": 8.8}, "range_in_decades": 1.5}, "400 °C": {"prefactor_THz": 3.9, "log10_of_the_rate_per_second": {"r²SCAN": 9.1, "HSE06": 9.6, "DD-PBE0": 9.6, "HISS": 10.3, "HSE06, relaxed": 9.6}, "range_in_decades": 1.2}}}, {"hop": "the vacancy moves", "saddles_on_the_way": 1, "film's_change": {"furthest_move": "O by 1.92 Å", "move_over_0.5_Å": "4 O and 4 In", "bonds_broken": "10 In–O", "bonds_made": "8 In–O"}, "saddle": {"its_unstable_mode_moves_most": "O", "moving_O's_metals": "In at 2.04 Å (5 O), In at 2.05 Å (5 O)", "atoms_within_3.5_Å_of_the_moving_O_xyz": "O 0.00 0.00 0.00; In 1.09 -0.28 -1.70; In -0.23 1.61 1.26; O 0.42 1.95 -2.25; O 1.62 2.46 0.72; O -0.31 0.53 3.03; In -1.69 1.96 -1.74; In 3.00 0.81 0.66; O -0.03 -1.74 -2.73; O -1.35 3.03 0.05; O 2.92 0.83 -1.55; O 2.29 -2.14 -1.36", "imaginary_wavenumber_cm⁻¹": 138}, "end": {"metals_about_the_emptied_site": "In3"}, "end_over_the_start_eV": {"r²SCAN": -0.26, "HSE06": -0.4, "DD-PBE0": -0.4, "HISS": -0.6, "HSE06, relaxed": -0.42}, "barrier_eV": {"r²SCAN": 0.49, "HSE06": 0.41, "DD-PBE0": 0.41, "HISS": 0.34, "HSE06, relaxed": 0.4}, "barrier's_range_across_methods": {"eV": 0.14, "percent_of_their_mean": 35}, "zero-point_change_eV": 0.01, "rates": {"100 °C": {"prefactor_THz": 4.9, "log10_of_the_rate_per_second": {"r²SCAN": 6.1, "HSE06": 7.1, "DD-PBE0": 7.1, "HISS": 8.1, "HSE06, relaxed": 7.3}, "range_in_decades": 2.0}, "250 °C": {"prefactor_THz": 5.5, "log10_of_the_rate_per_second": {"r²SCAN": 8.1, "HSE06": 8.8, "DD-PBE0": 8.8, "HISS": 9.5, "HSE06, relaxed": 8.9}, "range_in_decades": 1.4}, "400 °C": {"prefactor_THz": 5.8, "log10_of_the_rate_per_second": {"r²SCAN": 9.1, "HSE06": 9.7, "DD-PBE0": 9.7, "HISS": 10.2, "HSE06, relaxed": 9.8}, "range_in_decades": 1.1}}}]}, {"charge": "0", "start": {"vacant_O_site_in_the_perfect_film": {"its_metals_(and_how_many_O_each_has)": "In at 2.22 Å (5 O), In at 2.23 Å (6 O), In at 2.27 Å (5 O), In at 2.27 Å (5 O)", "Bader_charge_e": -1.28, "electron's_potential_energy_over_the_mean_at_O_eV": -0.15}, "trapped_electrons": {"of_the_highest_filled_level": "In with 3 O has 21% (and gains 0.67 e), In with 5 O has 11% (and gains 0.41 e)", "closest_of_those_metals": "In–In at 2.84 Å, against 3.10 in the perfect film"}}, "search": "12 relaxations at neighbouring places, 14 NEBs and 19 saddles", "ionising": "It can give electrons to the conduction band. In r²SCAN the lowest such way found has its top 0.20 eV over the start. That is only an upper bound, and has no rate, since the band lies well over its true edge at this k-point.", "hops": "None with a converged saddle and its electrons trapped all the way was found within about 3.5 eV, which doesn't show that there is none."}], "note_on_the_runs": "A run of rough relaxations has up to four, with the time of all and the steps of the longest.", "run_times": ["rough r²SCAN relaxations of a search, in our DFT code, 15 runs (173 atoms): 168 to 513 s each on 8 vCPUs (AMD EPYC, Intel Xeon).", "rough r²SCAN bands, with their saddles and descents, in our DFT code, 91 runs (173 atoms): 105 to 4,294 s each on 8 vCPUs (AMD EPYC, Intel Xeon).", "rough r²SCAN relaxations of a search, in our DFT code, 3 runs (173 atoms): 645 to 1,714 s each on 4 vCPUs (AMD EPYC, Intel Xeon).", "r²SCAN saddle search and single point, in our DFT code, 4 runs (173 atoms): 263 to 841 s each on 8 vCPUs (AMD EPYC, Intel Xeon).", "single points in HSE06, DD-PBE0, HISS, with the search for lower states, in our DFT code, 5 runs (173 atoms): 41 to 77 s each on one H100.", "HSE06 saddle search and single point, in our DFT code, 3 runs (173 atoms): 36 to 42 s each on one H100.", "r²SCAN relaxation and single point, in our DFT code, 3 runs (173 atoms): 406 to 632 s each on 8 vCPUs (Intel Xeon).", "single points in HSE06, DD-PBE0, HISS, with the search for lower states, in our DFT code (173 atoms): 1,201 s on 16 vCPUs (Intel Xeon).", "HSE06 relaxation and single point, in our DFT code (173 atoms): 1,170 s on 16 vCPUs (Intel Xeon).", "the whole cell's rough r²SCAN force constants, by finite differences, in our DFT code, 4 runs (173 atoms): 218 to 243 s each on one H100.", "HSE06 relaxation and single point, in our DFT code, 2 runs (173 atoms): 23 to 41 s each on one H100.", "single point with r²SCAN, then the RPA, in our DFT code, 2 runs (173 atoms): 334 to 344 s each on one H100."]}